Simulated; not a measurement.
{"formula": "YPSe4", "space_group": "P2_1/c", "property": "effective masses", "method": {"name": "r²SCAN+rVV10 without spin–orbit coupling or phonons, as the bare bands' conductivity masses, averaged over each edge's carriers at 300 K", "program": "The DFT code and BoltzTraP2 26.3.1", "known_error": "In our tests against HSE06 with spin–orbit coupling, r²SCAN's mean masses were 8% off for the electrons of 12 semiconductors and 13% off for the holes of nine, which were mostly too light."}, "notes": ["The layers lie in the bc plane.", "A carrier's mass is the harmonic mean over directions.", "The distance to the next band is the least at one k-point, among the states within 0.1 eV of the edge.", "The remaining notes are on the crystal's structure and ground state.", "The gap in r²SCAN+rVV10 is typically 20 to 30% too narrow, by our tests."], "values": {"electron_mass_mₑ": 0.87, "electron_masses_by_direction_mₑ": {"along b": 0.65, "at 15° from the normal to the ab plane": 0.86, "at 15° from a": 1.3}, "electron_mass_within_layers_mₑ": 0.81, "electron_density_of_states_mass_mₑ": 0.84, "effective_density_of_conduction_states_at_300_K_per_cm3": 1.9e+19, "conduction_bottom_at": "Γ", "distance_to_the_next_conduction_band_eV": 0.27, "hole_mass_mₑ": 1.5, "hole_masses_by_direction_mₑ": {"along b": 0.87, "at 16° from c": 1.5, "at 16° from the normal to the bc plane": 4.8}, "hole_mass_within_layers_mₑ": 1.1, "hole_density_of_states_mass_mₑ": 1.9, "effective_density_of_valence_states_at_300_K_per_cm3": 6.4e+19, "valence_top_at": "Γ", "distance_to_the_next_valence_band_eV": 0.06}, "structure": {"cell": {"a": 8.605, "b": 6.787, "c": 13.19, "beta": 122.5}, "sites": [["Y", "4e", 0.0602, 0.1738, 0.1663], ["P", "4e", 0.2044, 0.227, 0.4665], ["Se", "4e", 0.0903, 0.7383, 0.5917], ["Se", "4e", 0.2442, 0.5515, 0.8943], ["Se", "4e", 0.2607, 0.0494, 0.8676], ["Se", "4e", 0.3817, 0.2513, 0.66]], "relaxed_in": "r²SCAN+rVV10", "starting_structure": "a guess, made by putting other elements into another crystal's structure, and relaxing or resizing it with learned potentials"}, "ground_state": {"method": "r²SCAN+rVV10", "program": "dft", "energy_above_hull_meV_per_atom": 0, "magnetic_order": "none"}, "run_times": {"this_property": ["r²SCAN+rVV10 single point with band energies, 6 runs (24 atoms, 18 k-points): from 10 s (bands at 5 k-points) to 91 s (bands at 256 k-points) on 16 vCPUs (AMD EPYC), summing to 5.3 min.", "BoltzTraP2, band interpolation and Boltzmann transport (24 atoms, 9 bands, 424 irreducible k-points): 13 s on 4 vCPUs (AMD EPYC).", "Together these used 86 vCPU-minutes."]}}